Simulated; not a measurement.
{"material": "amorphous Si₅₇Y₄₃ oxide", "family": "silicate, aluminate and oxynitride glasses", "design": {"Al": 0, "Mg": 0, "Sr": 0, "La": 0, "Y": 43, "Sc": 0, "Ta": 0, "Ti": 0, "nitrogen": 0}, "nominal_atomic_percent": {"Si": 20.47, "Y": 15.44, "O": 64.09}, "method": "One small cell of this glass, which a learned potential quenched from the melt. r²SCAN in the DFT code relaxed the atoms without spin, in a cell whose volume the potential had set, and HSE06 was run on the result. A gap lies between a cell's highest filled and lowest empty levels at Γ, so tail and defect states count. The formation energy is from the elements' crystals and O₂ and N₂ molecules, with no correction. The quench is many orders of magnitude faster than any real melt's, and the glass has no hydrogen or pores, so a deposited film may be denser or lighter. This composition may crystallise or unmix when it is really melted.", "check_against_measurements": "None of these values has been checked against measurements.", "atoms_in_the_cell": {"O": 50, "Si": 16, "Y": 12}, "shows_crystalline_order": false, "formation_energy_ev_per_atom": -3.292, "r2scan_gap_ev": 4.544, "hse06_gap_ev": 5.632, "relaxation": {"converged": true, "steps": 5, "energy_change_ev": -0.112, "largest_force_left_ev_per_angstrom": 0.064}, "structure_from_the_learned_potential": {"cubic_cell_side_angstrom": 10.227, "positions_angstrom": {"O": [[9.292, 3.714, 6.549], [8.09, 8.823, 4.664], [1.358, 7.195, 6.242], [6.752, 5.263, 6.786], [2.385, 6.133, 4.132], [3.482, 8.438, 8.939], [3.428, 8.486, 5.123], [1.591, 0.469, 2.763], [0.7, 4.997, 8.154], [8.262, 5.339, 4.083], [5.009, 3.865, 5.262], [0.676, 2.161, 8.515], [9.459, 9.402, 2.45], [5.257, 0.095, 4.984], [7.186, 8.488, 2.217], [0.828, 9.573, 7.807], [10.05, 0.214, 10.034], [3.308, 2.6, 3.511], [3.571, 5.848, 8.495], [5.628, 3.199, 7.839], [1.35, 8.088, 1.743], [5.239, 4.873, 9.834], [5.533, 8.15, 6.652], [0.344, 5.541, 1.937], [2.479, 0.597, 9.472], [5.084, 0.226, 9.39], [0.515, 3.629, 3.704], [7.17, 2.597, 5.783], [8.66, 3.738, 1.968], [7.457, 0.817, 3.177], [5.241, 7.434, 0.806], [2.694, 3.572, 9.174], [6.202, 3.892, 2.896], [0.992, 8.58, 4.24], [9.681, 1.165, 5.651], [7.765, 4.099, 9.291], [7.582, 7.431, 9.014], [9.014, 6.896, 6.353], [5.56, 6.703, 3.471], [4.864, 1.021, 1.678], [0.645, 2.888, 1.104], [2.345, 6.118, 0.288], [3.508, 4.17, 1.248], [1.84, 3.353, 6.442], [3.756, 10.219, 7.101], [6.242, 2.443, 0.053], [7.386, 0.31, 0.405], [7.33, 5.985, 1.689], [8.365, 1.539, 7.951], [0.043, 7.109, 9.957]], "Si": [[8.67, 2.193, 6.507], [0.056, 3.932, 2.165], [0.849, 9.282, 2.73], [1.008, 6.671, 0.994], [4.574, 9.297, 5.975], [5.872, 0.888, 0.428], [6.202, 7.152, 2.032], [6.193, 3.696, 9.274], [3.708, 9.998, 8.71], [6.133, 3.782, 6.395], [1.498, 3.558, 8.021], [7.565, 4.728, 2.727], [7.966, 9.559, 3.226], [0.907, 0.554, 8.888], [3.463, 4.881, 9.924], [2.185, 7.528, 4.879]], "Y": [[8.711, 5.717, 8.223], [9.818, 9.001, 6.07], [4.085, 4.751, 3.386], [1.578, 2.022, 4.723], [2.776, 2.064, 1.396], [8.596, 8.719, 0.206], [5.655, 1.826, 3.834], [0.063, 5.177, 5.346], [5.366, 7.134, 8.883], [8.759, 2.111, 10.037], [6.985, 6.915, 5.3], [1.828, 7.098, 8.386]]}}, "structure_relaxed_by_dft": {"cubic_cell_side_angstrom": 10.227, "positions_angstrom": {"O": [[9.283, 3.75, 6.55], [8.074, 8.818, 4.668], [1.332, 7.15, 6.236], [6.754, 5.266, 6.823], [2.394, 6.157, 4.102], [3.498, 8.418, 8.898], [3.413, 8.479, 5.171], [1.588, 0.455, 2.8], [0.711, 4.967, 8.193], [8.252, 5.366, 4.066], [5.009, 3.899, 5.268], [0.678, 2.148, 8.503], [9.469, 9.384, 2.466], [5.244, 0.093, 4.968], [7.18, 8.507, 2.217], [0.822, 9.594, 7.769], [10.034, 0.208, 10.011], [3.298, 2.608, 3.496], [3.567, 5.817, 8.48], [5.633, 3.194, 7.843], [1.375, 8.072, 1.773], [5.234, 4.869, 9.841], [5.533, 8.165, 6.66], [0.363, 5.532, 1.941], [2.463, 0.565, 9.471], [5.072, 0.224, 9.396], [0.484, 3.642, 3.718], [7.169, 2.62, 5.769], [8.66, 3.753, 1.96], [7.496, 0.822, 3.198], [5.277, 7.465, 0.778], [2.713, 3.541, 9.174], [6.203, 3.914, 2.881], [0.981, 8.575, 4.264], [9.676, 1.192, 5.656], [7.759, 4.109, 9.308], [7.608, 7.448, 8.997], [8.989, 6.895, 6.362], [5.567, 6.707, 3.451], [4.889, 1.029, 1.69], [0.656, 2.88, 1.12], [2.355, 6.098, 0.277], [3.518, 4.154, 1.247], [1.85, 3.33, 6.445], [3.773, 0.02, 7.108], [6.256, 2.435, 0.049], [7.37, 0.289, 0.389], [7.339, 6.013, 1.669], [8.344, 1.597, 7.945], [0.054, 7.122, 9.989]], "Si": [[8.665, 2.226, 6.495], [0.053, 3.925, 2.167], [0.853, 9.267, 2.748], [1.034, 6.662, 1.003], [4.579, 9.314, 5.983], [5.865, 0.887, 0.421], [6.205, 7.166, 2.019], [6.191, 3.698, 9.275], [3.699, 9.989, 8.707], [6.128, 3.789, 6.403], [1.513, 3.535, 8.022], [7.562, 4.751, 2.704], [7.97, 9.557, 3.232], [0.899, 0.547, 8.873], [3.469, 4.857, 9.917], [2.178, 7.52, 4.9]], "Y": [[8.715, 5.7, 8.233], [9.787, 8.984, 6.072], [4.105, 4.771, 3.386], [1.562, 2.024, 4.723], [2.8, 2.056, 1.404], [8.575, 8.687, 0.216], [5.692, 1.837, 3.838], [0.013, 5.199, 5.32], [5.374, 7.126, 8.851], [8.72, 2.09, 10.024], [6.965, 6.908, 5.307], [1.843, 7.061, 8.391]]}}, "run_times": ["a learned potential's quench at 7 K/ps in LAMMPS, 4 melts to a run, 4 runs (401 atoms): 3,517 to 3,885 s each on 4 vCPUs (AMD EPYC).", "a learned potential's quench of 6 small cells in LAMMPS (78 atoms): 255 s on 4 vCPUs (AMD EPYC).", "r²SCAN relaxation, 6 runs (78 atoms): 23 to 59 s each on 16 vCPUs (AMD EPYC, Intel Xeon).", "r²SCAN single point, 6 runs (78 atoms): 5 to 14 s each on 16 vCPUs (AMD EPYC, Intel Xeon).", "HSE06 single point, 6 runs (78 atoms): 13 to 38 s each on 16 vCPUs (AMD EPYC, Intel Xeon)."]}